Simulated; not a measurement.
{"series": "Adsorption of the compounds MF3 on chlorinated monoclinic HfO₂(-111), with 2.3 terminal Cl and 6.9 bridging Cl per nm²", "what_changes": "the central atom M", "about": "These values are gathered from the members' own records, and the series may have further members that aren't given here. A pair of members is compared in the methods that have both. The methods disagree on it if two put it in opposite orders, each by more than any stated margin, and it's otherwise too close to tell if one is within that margin. Signs are counted likewise. A percentage is null where the mean size is within the margin. Agreement between methods doesn't show that they're right.", "quantities": [{"quantity": "adsorption energy, in eV", "methods_and_checks": ["Plane-wave PAW DFT, with one adsorbate in a periodic slab's cell. A learned potential proposed the poses, r²SCAN+rVV10 relaxed the best, and the other functionals took its lowest structure, which they relaxed again on metals and left as it was elsewhere, so another form may be lower in them. Each value is for the lowest structure found in which the adsorbate stays whole, counted from the clean slab and the free adsorbate, and is negative for binding. A member that reacted in every start, or in effect in its lowest structure, is missing. Reactions weren't searched for and no barrier was calculated, so a member with no remark on a lower product may be only metastable too. Members can also differ in their cell, as each one's coverage shows, and unlike surfaces in their slab's thickness and in how fully they're ended."], "members": [{"member": "BF3", "note": "0.8 per nm²; no bond to the surface; its class is unchecked against measurements", "r²SCAN+rVV10": -0.33, "rev-vdW-DF2": -0.24, "RPBE-D3": -0.19, "HSE06-D3": -0.28, "ωB97M-V": -0.32}, {"member": "NF3", "note": "0.8 per nm²; no bond to the surface; its class is unchecked against measurements", "r²SCAN+rVV10": -0.22, "rev-vdW-DF2": -0.16, "RPBE-D3": -0.11, "HSE06-D3": -0.17, "ωB97M-V": -0.22}, {"member": "ClF3", "note": "0.8 per nm²; F bonded to the surface's Hf at 2.12 Å, with 1 Cl–F bond much stretched; the search also met a lower product of a reaction, at -1.51 eV in r²SCAN+rVV10; its class is unchecked against measurements; its own record has a doubt", "r²SCAN+rVV10": -0.71, "rev-vdW-DF2": -0.63, "RPBE-D3": -0.27, "HSE06-D3": -0.46, "ωB97M-V": -0.42}], "agreement": {"margin": 0.05, "all methods": {"on_each_member's_sign": {"agree": 3, "disagree": 0}, "on_each_pair's_order": {"agree": 3, "disagree": 0}}, "rev-vdW-DF2 against r²SCAN+rVV10": {"on_each_member's_sign": {"agree": 3, "disagree": 0}, "on_each_pair's_order": {"agree": 3, "disagree": 0}, "mean_difference": 0.0767, "mean_absolute_difference_as_percent_of_the_mean_size": 18.3, "mean_absolute_difference_in_changes_between_members_as_percent_of_their_mean_size": 6.1}, "RPBE-D3 against r²SCAN+rVV10": {"on_each_member's_sign": {"agree": 3, "disagree": 0}, "on_each_pair's_order": {"agree": 3, "disagree": 0}, "mean_difference": 0.23, "mean_absolute_difference_as_percent_of_the_mean_size": 54.8, "mean_absolute_difference_in_changes_between_members_as_percent_of_their_mean_size": 67.3}, "HSE06-D3 against r²SCAN+rVV10": {"on_each_member's_sign": {"agree": 3, "disagree": 0}, "on_each_pair's_order": {"agree": 3, "disagree": 0}, "mean_difference": 0.117, "mean_absolute_difference_as_percent_of_the_mean_size": 27.8, "mean_absolute_difference_in_changes_between_members_as_percent_of_their_mean_size": 40.8}, "ωB97M-V against r²SCAN+rVV10": {"on_each_member's_sign": {"agree": 3, "disagree": 0}, "on_each_pair's_order": {"agree": 3, "disagree": 0}, "mean_difference": 0.1, "mean_absolute_difference_as_percent_of_the_mean_size": 23.8, "mean_absolute_difference_in_changes_between_members_as_percent_of_their_mean_size": 59.2}}}]}